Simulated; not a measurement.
{"property": "how strain changes a point defect's energies", "host": "α-quartz", "formula": "SiO2", "defect": "Ge on a site of Si paired with N on a site of O", "symbol": "Ge_Si–N_O", "method": "Plane-wave PAW DFT, in a supercell of 144 sites with one k-point away from Γ, Gaussian smearing of 0.01 eV and no symmetry, at 0 K and without vibrations, dispersion or spin–orbit coupling. Each charge starts from its own lowest site, structure and spin, which a search of many sites, rebonded shapes and random moves had found in r²SCAN and HSE06, without strain and with an older build. HSE06 relaxed the atoms to 0.005 eV/Å without strain, and to 0.01 at each strain of the series. DD-r²SCAN and r²SCAN each moved the atoms again, without strain. Each method has its own lattice and elastic constants, and its cutoff's middle is 510 eV in HSE06, 570 eV in DD-r²SCAN and 570 eV in r²SCAN. DD-r²SCAN is a dielectric-dependent global hybrid on r²SCAN, whose 41.7% of exact exchange is the inverse of r²SCAN's optical permittivity. G₀W₀ gives only the slope of the host's gap, on r²SCAN's orbitals and lattice and among 4×4×2 k-points, and warned that its gap or screening isn't converged. Each relaxed cell was searched for lower electronic states, with an open shell's net spin held. A strained one starts from the unstrained structure and magnetic order, so another form may come lower under strain. Dipoles come from the stress less the perfect supercell's, averaged over the defect's own symmetry. Charged formation energies have Kumagai and Oba's correction, with r²SCAN's static permittivity and its slope in the strain. Their dipoles take the band edge's own slope, in place of the program's estimated offset.", "known_error": "Against measurements, and as a share of their mean size, HSE06 missed the volumes of 12 dopants in Si, Ge, GaAs and diamond by 20% on average, the pressure shifts of 16 levels in Si, Ge, GaAs and InP by 19%, and the traceless dipoles of 6 defects in Si and diamond by 26%, with every clear sign right. Most of those levels' shifts are largely the band's own. No other host was checked, and so no oxide or nitride.", "definitions": "Strain and stress are positive in tension. The conventional cell's a lies along x and its b in the plane of x and y, and tensors are listed as xx, yy, zz, yz, xz and xy. The elastic dipole is minus the formation energy's slope in the strain, with the atoms' chemical potentials fixed. The relaxation volume is that energy's slope in the pressure, where 1 Å³ is 6.24 meV/GPa. It's the crystal's change of volume at a fixed number of sites. An atom's listed neighbours are only its nearest, and may leave out bonds that are over about a tenth longer. A charged defect's values depend on where its electrons go, and have the Fermi level tied to the valence band's top unless they name the conduction band. Where a strain splits either edge, dipoles and slopes take its mean, while the series takes the highest valence state and the lowest conduction one. Under biaxial strain the crystal is a film on the named plane with a free face, and under uniaxial stress a bar along the named direction with free sides, both by linear elasticity. Slopes are for the printed orientation under each equivalent plane or direction. The series takes at each sign the one that lowers the energy most, as if the defect could turn. Each charge is oriented and turned by itself, so the difference of two charges' printed slopes needn't be a level's. The values hold only for the printed form and its copies under the host's symmetry. Any form on an unlike site or along an unlike bond wasn't strained, though it can lie close in energy and have slopes of the other sign.", "notes": ["In this host relaxation volumes, and the slopes that follow from them, can depend on the supercell's size. In r²SCAN a larger supercell changed 5 of 14 tested states' relaxation volumes in this host by 12 to 26%.", "A charged state's volume from the pressure series' energies is rough in this host. A level that involves a strongly relaxed state can depend on the cell. ", "By the search it can also take the charge +2, at which it wasn't strained.", "All the methods share a supercell and k-point that needn't have the host's symmetry. Where an unpaired electron has nearly equal orbitals to choose from, that can pick one or turn the dipole."], "host_crystal": {"space_group": "P3_221", "a_b_c_Å": {"HSE06": [4.982, 4.982, 5.467], "DD-r²SCAN": [4.904, 4.904, 5.392], "r²SCAN": [4.919, 4.919, 5.416]}, "volume_per_atom_Å3": {"HSE06": 13.06, "DD-r²SCAN": 12.48, "r²SCAN": 12.61}, "bulk_modulus_GPa": {"HSE06": 32, "DD-r²SCAN": 36, "r²SCAN": 38}, "elastic_constants_in_HSE06_GPa": {"C11": 87, "C12": -3, "C13": 7, "C14": 20, "C24": -20, "C33": 94, "C44": 55, "C56": 20, "C66": 45}, "band_gap_eV": {"HSE06": 7.7, "DD-r²SCAN": 10.63, "r²SCAN": 6.61}, "gap_under_pressure_meV_per_GPa": {"HSE06": 105.0, "DD-r²SCAN": 129.0, "r²SCAN": 93.1, "G₀W₀": 77.2}, "dipole_to_add_per_unit_charge_for_the_conduction_band_in_HSE06_eV": [3.5, 3.5, 3.0, 0.0, 0.0, 0.0]}, "states": [{"charge": 1, "net_spin_μB": 2, "structure_in_HSE06": {"point_group_within_0.04_Å": "1", "in_words": "One N has 1 Si at 1.81 Å and 1 Ge at 1.91 Å, and lies 0.15 Å from a site of O, which in the perfect crystal has 2 neighbours at a mean 1.61 Å. One Ge has 3 O at 1.70 to 1.71 Å and 1 N at 1.91 Å, and lies 0.22 Å from a site of Si, which in the perfect crystal has 4 neighbours at a mean 1.61 Å. The host's other largest moves are Si by 0.34 Å. The largest moments, in μB, are 1.63 on N.", "nearest_atoms_Å": ["N -0.37 0.78 -0.43", "Ge 0.32 -0.74 0.50", "O -0.83 -1.11 1.69", "O 1.84 -0.25 1.08", "O 0.31 -1.83 -0.82", "Si -1.42 1.64 -1.64"]}, "Bader_charges_and_volumes_in_HSE06": "N -0.76 e and 17.9 Å³; Ge +2.57 e and 7.9 Å³; the perfect host's O -1.68 e and 18.2 Å³; the perfect host's Si +3.35 e and 2.7 Å³", "elastic_dipole_eV": {"HSE06": [-0.2, 1.0, 1.8, 0.6, 0.2, -1.2], "DD-r²SCAN": [-0.2, 1.3, 2.2, 0.6, 0.3, -1.2], "r²SCAN": [-0.1, 1.2, 2.3, 0.5, 0.2, -1.1]}, "relaxation_volume_Å3": {"HSE06": 4.0, "DD-r²SCAN": 4.5, "r²SCAN": 4.4}, "relaxation_volume_with_the_Fermi_level_at_the_conduction_band_Å3": {"HSE06": 20.9, "DD-r²SCAN": 25.1, "r²SCAN": 19.3}, "slopes_of_the_formation_energy": {"meV_per_%_of_biaxial_strain": {"(0 0 1)": {"HSE06": -5, "DD-r²SCAN": -7, "r²SCAN": -6}}, "meV_per_%_of_strain_under_uniaxial_stress": {"[1 0 0]": {"HSE06": 6, "DD-r²SCAN": 8, "r²SCAN": 7}, "[1 1 0]": {"HSE06": 5, "DD-r²SCAN": 5, "r²SCAN": 4}, "[0 1 0]": {"HSE06": -18, "DD-r²SCAN": -22, "r²SCAN": -19}}}}, {"charge": 0, "net_spin_μB": 1, "structure_in_HSE06": {"point_group_within_0.04_Å": "1", "in_words": "One N has 1 Si at 1.72 Å and 1 Ge at 1.80 Å, and lies 0.27 Å from a site of O, which in the perfect crystal has 2 neighbours at a mean 1.61 Å. One Ge has 3 O at 1.73 Å and 1 N at 1.80 Å, and lies on a site of Si, which in the perfect crystal has 4 neighbours at a mean 1.61 Å. The largest moments, in μB, are 0.79 on N.", "nearest_atoms_Å": ["N -0.06 -0.59 -0.70", "Ge -0.01 0.62 0.63", "Si 1.07 -1.78 -1.23", "O 1.55 0.93 1.32", "O -0.55 2.14 0.00", "O -1.06 0.05 1.89"]}, "Bader_charges_and_volumes_in_HSE06": "N -1.36 e and 19.4 Å³; Ge +2.54 e and 7.8 Å³", "elastic_dipole_eV": {"HSE06": [0.6, 1.2, 0.7, 0.5, -0.7, -1.1], "DD-r²SCAN": [0.9, 1.6, 1.2, 0.7, -0.7, -1.4], "r²SCAN": [0.9, 1.8, 1.3, 0.7, -0.4, -1.2]}, "relaxation_volume_Å3": {"HSE06": 4.2, "DD-r²SCAN": 5.5, "r²SCAN": 5.6}, "slopes_of_the_formation_energy": {"meV_per_%_of_biaxial_strain": {"(0 0 1)": {"HSE06": -17, "DD-r²SCAN": -24, "r²SCAN": -24}}, "meV_per_%_of_strain_under_uniaxial_stress": {"[1 0 0], [1 1 0]": {"HSE06": -3, "DD-r²SCAN": -3, "r²SCAN": -3}, "[0 1 0]": {"HSE06": -19, "DD-r²SCAN": -24, "r²SCAN": -24}}}}, {"charge": -1, "net_spin_μB": 0, "structure_in_HSE06": {"point_group_within_0.1_Å": "1", "in_words": "One Ge has 1 N at 1.71 Å and 3 O at 1.77 Å, and lies on a site of Si, which in the perfect crystal has 4 neighbours at a mean 1.61 Å. One N has 1 Si at 1.62 Å and 1 Ge at 1.71 Å, and lies 0.33 Å from a site of O, which in the perfect crystal has 2 neighbours at a mean 1.61 Å. The host's other largest moves are O by 0.31 Å.", "nearest_atoms_Å": ["Ge 0.43 0.32 -0.69", "N -0.49 -0.27 0.62", "Si -2.00 0.10 1.09", "O 0.01 1.84 -1.48", "O 0.57 -0.78 -2.07", "O 2.12 0.61 -0.23"]}, "Bader_charges_and_volumes_in_HSE06": "Ge +2.48 e and 8.1 Å³; N -1.97 e and 21.7 Å³", "elastic_dipole_eV": {"HSE06": [2.7, 0.3, 1.0, 1.2, -2.0, -0.9], "DD-r²SCAN": [3.0, 0.7, 1.3, 1.2, -2.2, -0.9], "r²SCAN": [3.0, 0.9, 1.5, 1.0, -2.1, -0.7]}, "relaxation_volume_Å3": {"HSE06": 6.8, "DD-r²SCAN": 7.5, "r²SCAN": 7.7}, "relaxation_volume_with_the_Fermi_level_at_the_conduction_band_Å3": {"HSE06": -10.0, "DD-r²SCAN": -13.1, "r²SCAN": -7.3}, "slopes_of_the_formation_energy": {"meV_per_%_of_biaxial_strain": {"(0 0 1)": {"HSE06": -28, "DD-r²SCAN": -35, "r²SCAN": -35}}, "meV_per_%_of_strain_under_uniaxial_stress": {"[1 0 0]": {"HSE06": -21, "DD-r²SCAN": -23, "r²SCAN": -24}, "[1 1 0]": {"HSE06": -8, "DD-r²SCAN": -10, "r²SCAN": -9}, "[0 1 0]": {"HSE06": -12, "DD-r²SCAN": -12, "r²SCAN": -11}}}}], "levels": [{"transition": "(+1/0)", "notes": ["These charges' lowest forms are different centres, on unlike sites, along unlike axes or with their parts exchanged. So this level and its shifts hold only if the defect can move from one to the other."], "above_the_valence_band_eV": {"HSE06": 1.17, "DD-r²SCAN": 2.91, "r²SCAN": 0.36}, "growth_of_its_distance_from_the_valence_band_meV_per_GPa": {"HSE06": 1, "DD-r²SCAN": 7, "r²SCAN": 8}, "growth_of_its_distance_from_the_conduction_band_meV_per_GPa": {"HSE06": 104, "DD-r²SCAN": 122, "r²SCAN": 85}}, {"transition": "(0/-1)", "above_the_valence_band_eV": {"HSE06": 3.6, "DD-r²SCAN": 5.52, "r²SCAN": 2.76}, "growth_of_its_distance_from_the_valence_band_meV_per_GPa": {"HSE06": 17, "DD-r²SCAN": 13, "r²SCAN": 13}, "growth_of_its_distance_from_the_conduction_band_meV_per_GPa": {"HSE06": 88, "DD-r²SCAN": 116, "r²SCAN": 80}}], "agreement_of_the_methods": "Each of the defect's volumes and slopes has 3 methods. Of the 17 that aren't close to zero, they agree on every sign, and their range is a median 24% of the largest size. They agree on the order of the charges' volumes.", "series_in_HSE06": {"hydrostatic_pressure": {"volume_change_%": [-1.5, 0.0, 1.5], "pressure_GPa": [0.52, 0.0, -0.45], "band_gap_eV": [7.754, 7.702, 7.649], "charge_+1": {"change_in_formation_energy_meV": [14, 0, -9], "the_same_at_the_conduction_band_meV": [66, 0, -62], "mean_distance_from_N_to_its_1_nearest_Si_Å": [1.812, 1.814, 1.815], "mean_distance_from_Ge_to_its_3_nearest_O_Å": [1.701, 1.701, 1.701]}, "charge_0": {"change_in_formation_energy_meV": [14, 0, -11], "mean_distance_from_N_to_its_1_nearest_Si_Å": [1.716, 1.717, 1.717], "mean_distance_from_Ge_to_its_3_nearest_O_Å": [1.732, 1.732, 1.732]}, "charge_-1": {"change_in_formation_energy_meV": [21, 0, -21], "mean_distance_from_Ge_to_its_1_nearest_N_Å": [1.707, 1.706, 1.706], "mean_distance_from_N_to_its_1_nearest_Si_Å": [1.625, 1.625, 1.625]}, "(+1/0)_between_different_centres_above_the_valence_band_eV": [1.173, 1.173, 1.171], "(0/-1)_above_the_valence_band_eV": [3.604, 3.597, 3.587]}, "biaxial_strain_on_(0 0 1)": {"strain_%": [-2.0, -1.0, 0.0, 1.0, 2.0], "stress_GPa": [-1.82, -0.88, 0.0, 0.78, 1.53], "volume_change_per_unit_strain": 1.85, "band_gap_eV": [7.834, 7.768, 7.702, 7.633, 7.55], "rise_of_the_valence_top_beyond_its_mean_slope_meV": [-1, -1, 0, 4, 21], "charge_+1": {"change_in_formation_energy_meV": [11, 6, 0, -3, 6], "the_same_at_the_conduction_band_meV": [143, 72, 0, -73, -146], "mean_distance_from_N_to_its_1_nearest_Si_Å": [1.809, 1.812, 1.814, 1.816, 1.817], "mean_distance_from_Ge_to_its_3_nearest_O_Å": [1.702, 1.702, 1.701, 1.701, 1.7]}, "charge_0": {"change_in_formation_energy_meV": [39, 18, 0, -16, -27], "mean_distance_from_N_to_its_1_nearest_Si_Å": [1.716, 1.716, 1.717, 1.717, 1.716], "mean_distance_from_Ge_to_its_3_nearest_O_Å": [1.731, 1.731, 1.732, 1.732, 1.733]}, "charge_-1": {"change_in_formation_energy_meV": [60, 29, 0, -28, -63], "mean_distance_from_Ge_to_its_1_nearest_N_Å": [1.708, 1.707, 1.706, 1.706, 1.704], "mean_distance_from_N_to_its_1_nearest_Si_Å": [1.625, 1.625, 1.625, 1.625, 1.624]}, "(+1/0)_between_different_centres_above_the_valence_band_eV": [1.201, 1.186, 1.173, 1.161, 1.14], "(0/-1)_above_the_valence_band_eV": [3.619, 3.608, 3.597, 3.585, 3.561]}, "uniaxial_stress_along_[1 0 0]_unless_another_is_named": {"strain_%": [-1.0, 0.0, 1.0], "stress_GPa": [-0.8, 0.0, 0.8], "volume_change_per_unit_strain": 0.89, "band_gap_eV": [7.733, 7.702, 7.657], "rise_of_the_valence_top_beyond_its_mean_slope_meV": [0, 0, 13], "charge_+1": {"direction": ["[1 0 0]", null, "[0 1 0]"], "change_in_formation_energy_meV": [-7, 0, -6], "the_same_at_the_conduction_band_meV": [24, 0, -52], "mean_distance_from_N_to_its_1_nearest_Si_Å": [1.814, 1.814, 1.817], "mean_distance_from_Ge_to_its_3_nearest_O_Å": [1.701, 1.701, 1.701]}, "charge_0": {"direction": ["[1 0 0]", null, "[0 1 0]"], "change_in_formation_energy_meV": [2, 0, -18], "mean_distance_from_N_to_its_1_nearest_Si_Å": [1.717, 1.717, 1.717], "mean_distance_from_Ge_to_its_3_nearest_O_Å": [1.732, 1.732, 1.732]}, "charge_-1": {"direction": ["[1 1 0]", null, "[1 0 0]"], "change_in_formation_energy_meV": [8, 0, -34], "mean_distance_from_Ge_to_its_1_nearest_N_Å": [1.706, 1.706, 1.705], "mean_distance_from_N_to_its_1_nearest_Si_Å": [1.624, 1.625, 1.624]}, "(+1/0)_between_different_centres_above_the_valence_band_eV": [1.182, 1.173, 1.161], "(0/-1)_above_the_valence_band_eV": [3.604, 3.597, 3.582]}}, "run_times": ["HSE06 relaxation and search for lower states of the perfect supercell, in the DFT code (144 atoms): 24 s on one H200.", "HSE06 relaxation and search for lower states, in the DFT code, 3 runs (144 atoms): 26 to 37 s each on one H100.", "HSE06 relaxations and searches for lower states under strain of the perfect supercell, in the DFT code, 2 runs (144 atoms): 36 to 37 s each on one H100.", "HSE06 relaxations and searches for lower states under strain of the perfect supercell, in the DFT code, 3 runs (144 atoms): 38 to 68 s each on one H200.", "HSE06 relaxations and searches for lower states under strain, in the DFT code, 3 runs (144 atoms): 136 to 163 s each on one H100.", "DD-r²SCAN relaxation and search for lower states of the perfect supercell, in the DFT code (144 atoms): 47 s on one H200.", "DD-r²SCAN relaxation and search for lower states, in the DFT code, 3 runs (144 atoms): 38 to 62 s each on one H100.", "r²SCAN relaxation and search for lower states of the perfect supercell, in the DFT code (144 atoms): 97 s on 8 vCPUs (AMD EPYC).", "r²SCAN relaxation and search for lower states, in the DFT code, 3 runs (144 atoms): 155 to 188 s each on 8 vCPUs (AMD EPYC 9755)."]}